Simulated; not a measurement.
{"material": "F-43m GaAs(110) on Pnnm FeAs₂(010)", "family": "junctions of semiconductors and insulators", "design": {"substrate": "FeAs2", "film": "GaAs", "fit": 1}, "method": "One abrupt interface between two stoichiometric slabs in vacuum, at 0 K, with the film strained to the substrate. Indices are on the axes of each space group's standard setting. Each crystal was relaxed beforehand in r²SCAN+rVV10 in VASP. The learned potential PET-MAD ranked its faces and endings, and with D3 chose the arrangement, and but for magnetic metals and some other magnets set the film's thinning and inner displacements and each slab's far face, which DFT holds as they are. r²SCAN+rVV10 in our DFT code (PAW, 480 eV, dipole correction) relaxed up to 6 Å on each side of the interface, and the same atoms of each slab alone, for up to three pairs of endings. The values are those of the pair with the highest work of separation less the cost of its two cuts, which is the potential's less what the bare slabs gain in DFT. Band edges are those of the unstrained bulk crystals in HSE06, plus any spin–orbit shift from r²SCAN in VASP, lined up by the atoms' potentials in each slab's middle, and followed to the interface along any field there.", "check_against_measurements": {"summary": "The valence offsets were compared with published measurements on 103 pairs, whatever face was measured, and the conduction offsets on 40, many of them derived from measured gaps. They were 0.91 and 0.93 eV off (root mean square). Half of the valence offsets were within 0.38 eV, but 19 missed by over 1 eV, and the worst by 3.9 eV. Sorted afterwards, those with a face that is said to be made neutral by a partly filled plane, or with a warning of a field, did no better than predicting no change, and those with a gap of over 6 eV were about 1.2 eV off. The work and the dipole are unchecked. About a fifth of the library was added after this comparison: most of its magnets, ordered alloys and semimetals, every crystal of over 24 atoms, and those with Pr, Nd or a noble gas.", "properties": {"valence offset": {"bar": "missed, with a mean error in a change of 0.92 eV, against a bar of 0.35 and 1.76 for predicting no change", "least_change_taken_as_resolved": "0.95 eV"}, "conduction offset": {"bar": "missed, with a mean error in a change of 0.70 eV, against a bar of 0.35 and 1.42 for predicting no change", "least_change_taken_as_resolved": "0.95 eV"}}}, "known_limit": "Our DFT code often warns that a k-mesh, which is shifted off Γ, lacks the crystal's symmetry. For 107 bulk crystals with that warning, the HSE06 gaps were within 0.1 eV of VASP's. Its effect on the slabs is untested.", "warnings": ["FeAs₂ is taken to have no magnetic order, and so has no spin here, whether or not r²SCAN would give it a moment.", "Nothing tests how far the two crystals would react in time, or whether this interface could be grown. Other faces, endings or oxygen contents can give very different values."], "caution": "Some of these results are doubtful; see the notes after them.", "substrate": {"formula": "FeAs2", "space_group": "Pnnm", "lattice_lengths_A": [5.241, 5.952, 2.864], "face": "(010)", "cells_in_the_ending": 1, "outer_planes_before_relaxing": "As, Fe at 0.8 Å, As at 1.6 Å, As at 3.0 Å", "on_the_relaxed_bare_face": "each element's outermost atom lies at a depth of 0.0 Å for As and 1.0 Å for Fe", "hse06_gap_eV": 1.32, "r2scan_rvv10_gap_without_spin_orbit_coupling_eV": 0.52, "spin_orbit_coupling_included": true, "bare_ionisation_energy_eV": 5.92, "bare_electron_affinity_eV": 4.59}, "film": {"formula": "GaAs", "space_group": "F-43m", "lattice_lengths_A": [5.65, 5.65, 5.65], "face": "(110)", "cells_in_the_ending": 1, "outer_planes_before_relaxing": "GaAs, GaAs at 2.0 Å", "on_the_relaxed_bare_face": "each element's outermost atom lies at a depth of 0.0 Å for As and 0.7 Å for Ga", "note": "The lattice lengths are the unstrained crystal's, and the bare levels the strained film's.", "hse06_gap_eV": 1.31, "r2scan_rvv10_gap_without_spin_orbit_coupling_eV": 1.02, "spin_orbit_coupling_included": true, "bare_ionisation_energy_eV": 5.16, "bare_electron_affinity_eV": 3.85}, "fit": "4 cells of GaAs(110) on 6 of FeAs₂(010), with [001] along [001], in 90.0 Å² and 240 atoms; the film is strained by +1.4% and −1.6% in the plane and −0.1% along its normal", "values": {"valence_offset_eV": 0.23, "conduction_offset_eV": 0.22, "work_of_separation_J_per_m2": 0.83, "shortest_distance_across_A": 2.43, "interface_dipole_eV": -0.53, "alignment": "staggered (type II), with the lower conduction edge in FeAs₂ and the higher valence edge in GaAs"}, "standard_errors": {}, "definitions": {"valence_offset_eV": "The film's valence edge less the substrate's.", "conduction_offset_eV": "The film's conduction edge less the substrate's.", "work_of_separation_J_per_m2": "The energy to part the interface into two relaxed slabs, with the film still strained.", "shortest_distance_across_A": "The shortest distance between an atom of the substrate and one of the film.", "interface_dipole_eV": "How far joining raises the film's levels against the substrate's, from where a common vacuum level puts them."}, "search": ["the learned potential PET-MAD, with D3's dispersion, relaxed 32 placings, and has a work of separation of 0.87 J/m² for this one", "FeAs₂ ends, before relaxing and in one cell of its face, in As, Fe at 0.8 Å, As at 1.6 Å, As at 3.0 Å", "GaAs ends, before relaxing and in one cell of its face, in GaAs, GaAs at 2.0 Å"], "other_endings": [], "bonding": "shortest distance across 2.43 Å (Ga–As, the film's atom first); contacts within 1.17 times their covalent radii and 0.7 Å of both atoms' shortest: Ga–As 3.3 per nm² at 2.43–2.57 Å, As–As 2.2 per nm² at 2.44–2.49 Å, Ga–Fe 1.1 per nm² at 2.48 Å, As–Fe 2.2 per nm² at 2.67–2.88 Å", "structure": {"cell_A": [[5.727, 0.0, 0.0], [0.0, 15.723, 0.0], [0.0, 0.0, 60.48]], "symbols": "As Fe As As Fe As As Fe As As Fe As As Fe As As Fe As As Fe As As Fe As As Fe As As Fe As As Fe As As Fe As As Fe As As Fe As As Fe As As Fe As As Fe As As Fe As As Fe As As Fe As As Fe As As Fe As As Fe As As Fe As As Fe As As Fe As As Fe As As Fe As As Fe As As Fe As As Fe As As Fe As As Fe As As Fe As As Fe As As Fe As As Fe As As Fe As As Fe As As Fe As As Fe As As Fe As As Fe As As Fe As As Fe As As Fe As As Fe As As Fe As Ga As Ga As Ga As Ga As Ga As Ga As Ga As Ga As Ga As Ga As Ga As Ga As Ga As Ga As Ga As Ga As Ga As Ga As Ga As Ga As Ga As Ga As Ga As Ga As Ga As Ga As Ga As Ga As Ga As Ga As Ga As Ga As Ga As Ga As Ga As Ga As Ga As Ga As Ga As Ga As Ga As Ga As Ga As Ga As Ga As Ga As Ga As Ga As", "substrate_atoms": 144, "positions_from_the_learned_potential_A": [[0.0, 4.29, 6.98], [1.43, 2.69, 7.94], [0.0, 0.96, 8.62], [1.43, 3.56, 10.01], [0.0, 0.0, 10.8], [1.43, 1.67, 11.61], [0.0, 4.31, 12.93], [1.43, 2.62, 13.75], [0.0, 0.94, 14.57], [1.43, 3.56, 15.91], [0.0, 0.0, 16.73], [1.43, 1.69, 17.55], [0.0, 4.31, 18.89], [1.43, 2.62, 19.7], [0.0, 0.94, 20.52], [1.43, 3.56, 21.86], [0.0, 0.0, 22.68], [1.43, 1.69, 23.5], [5.72, 4.29, 24.8], [1.43, 2.62, 25.61], [5.71, 0.93, 26.39], [1.42, 3.57, 27.71], [5.72, 0.05, 28.46], [1.3, 1.74, 29.33], [0.0, 9.53, 6.98], [1.43, 7.93, 7.94], [0.0, 6.2, 8.62], [1.43, 8.8, 10.01], [0.0, 5.25, 10.8], [1.43, 6.91, 11.61], [0.0, 9.55, 12.93], [1.43, 7.86, 13.75], [0.0, 6.18, 14.57], [1.43, 8.8, 15.91], [0.0, 5.24, 16.73], [1.43, 6.93, 17.55], [0.0, 9.55, 18.89], [1.43, 7.86, 19.7], [0.0, 6.18, 20.52], [1.43, 8.8, 21.86], [0.0, 5.24, 22.68], [1.43, 6.93, 23.5], [5.72, 9.53, 24.83], [1.44, 7.87, 25.66], [0.01, 6.17, 26.42], [1.46, 8.9, 27.8], [0.04, 5.26, 28.49], [1.43, 6.95, 29.29], [0.0, 14.77, 6.98], [1.43, 13.17, 7.94], [0.0, 11.44, 8.62], [1.43, 14.04, 10.01], [0.0, 10.49, 10.8], [1.43, 12.15, 11.61], [0.0, 14.79, 12.93], [1.43, 13.1, 13.75], [0.0, 11.42, 14.57], [1.43, 14.04, 15.91], [0.0, 10.48, 16.73], [1.43, 12.17, 17.55], [0.0, 14.79, 18.89], [1.43, 13.1, 19.7], [0.0, 11.42, 20.52], [1.43, 14.04, 21.86], [0.0, 10.48, 22.68], [1.43, 12.17, 23.5], [0.0, 14.76, 24.8], [1.43, 13.1, 25.66], [5.72, 11.42, 26.43], [1.43, 14.1, 27.8], [5.69, 10.53, 28.54], [1.43, 12.1, 29.36], [2.87, 4.29, 6.98], [4.29, 2.69, 7.94], [2.87, 0.96, 8.62], [4.3, 3.56, 10.01], [2.87, 0.0, 10.8], [4.3, 1.67, 11.61], [2.86, 4.31, 12.93], [4.3, 2.62, 13.75], [2.86, 0.94, 14.57], [4.3, 3.56, 15.91], [2.86, 0.0, 16.73], [4.3, 1.69, 17.55], [2.86, 4.31, 18.89], [4.3, 2.62, 19.7], [2.86, 0.94, 20.52], [4.3, 3.56, 21.86], [2.86, 0.0, 22.68], [4.3, 1.69, 23.5], [2.86, 4.3, 24.81], [4.28, 2.63, 25.62], [2.84, 0.94, 26.43], [4.29, 3.6, 27.75], [2.76, 0.09, 28.59], [4.32, 1.69, 29.28], [2.87, 9.53, 6.98], [4.29, 7.93, 7.94], [2.87, 6.2, 8.62], [4.3, 8.8, 10.01], [2.87, 5.25, 10.8], [4.3, 6.91, 11.61], [2.86, 9.55, 12.93], [4.3, 7.86, 13.75], [2.86, 6.18, 14.57], [4.3, 8.8, 15.91], [2.86, 5.24, 16.73], [4.3, 6.93, 17.55], [2.86, 9.55, 18.89], [4.3, 7.86, 19.7], [2.86, 6.18, 20.52], [4.3, 8.8, 21.86], [2.86, 5.24, 22.68], [4.3, 6.93, 23.5], [2.87, 9.54, 24.83], [4.3, 7.85, 25.67], [2.86, 6.17, 26.45], [4.32, 8.81, 27.83], [2.82, 5.23, 28.59], [4.38, 6.81, 29.44], [2.87, 14.77, 6.98], [4.29, 13.17, 7.94], [2.87, 11.44, 8.62], [4.3, 14.04, 10.01], [2.87, 10.49, 10.8], [4.3, 12.15, 11.61], [2.86, 14.79, 12.93], [4.3, 13.1, 13.75], [2.86, 11.42, 14.57], [4.3, 14.04, 15.91], [2.86, 10.48, 16.73], [4.3, 12.17, 17.55], [2.86, 14.79, 18.89], [4.3, 13.1, 19.7], [2.86, 11.42, 20.52], [4.3, 14.04, 21.86], [2.86, 10.48, 22.68], [4.3, 12.17, 23.5], [2.85, 14.78, 24.82], [4.29, 13.12, 25.63], [2.89, 11.41, 26.45], [4.27, 14.12, 27.74], [2.99, 10.54, 28.59], [4.36, 12.28, 29.37], [0.35, 7.91, 52.82], [4.87, 5.94, 53.5], [3.64, 5.95, 51.36], [2.19, 7.91, 51.25], [0.75, 7.91, 49.26], [5.02, 5.95, 49.29], [3.62, 5.95, 47.28], [2.18, 7.92, 47.28], [0.76, 7.91, 45.29], [5.05, 5.95, 45.29], [3.62, 5.95, 43.29], [2.18, 7.92, 43.29], [0.76, 7.91, 41.3], [5.05, 5.95, 41.3], [3.62, 5.95, 39.3], [2.18, 7.92, 39.3], [0.76, 7.91, 37.31], [5.05, 5.95, 37.31], [3.59, 5.92, 35.36], [2.16, 7.92, 35.32], [0.57, 8.01, 33.45], [5.13, 5.92, 33.48], [3.6, 6.04, 31.68], [2.01, 7.86, 31.52], [0.35, 11.84, 52.82], [4.87, 9.87, 53.5], [3.64, 9.88, 51.36], [2.19, 11.84, 51.25], [0.75, 11.84, 49.26], [5.02, 9.88, 49.29], [3.62, 9.88, 47.28], [2.18, 11.85, 47.28], [0.76, 11.85, 45.29], [5.05, 9.88, 45.29], [3.62, 9.88, 43.29], [2.18, 11.85, 43.29], [0.76, 11.85, 41.3], [5.05, 9.88, 41.3], [3.62, 9.88, 39.3], [2.18, 11.85, 39.3], [0.76, 11.85, 37.31], [5.05, 9.88, 37.31], [3.6, 9.87, 35.31], [2.17, 11.83, 35.35], [0.52, 11.77, 33.55], [4.8, 9.87, 33.18], [3.27, 9.88, 30.95], [2.02, 11.87, 31.72], [0.35, 0.05, 52.82], [4.87, 13.8, 53.5], [3.64, 13.81, 51.36], [2.19, 0.05, 51.25], [0.75, 0.05, 49.26], [5.02, 13.81, 49.29], [3.62, 13.81, 47.28], [2.18, 0.05, 47.28], [0.76, 0.05, 45.29], [5.05, 13.81, 45.29], [3.62, 13.81, 43.29], [2.18, 0.05, 43.29], [0.76, 0.05, 41.3], [5.05, 13.81, 41.3], [3.62, 13.81, 39.3], [2.18, 0.05, 39.3], [0.76, 0.05, 37.31], [5.05, 13.81, 37.31], [3.57, 13.85, 35.35], [2.19, 0.09, 35.26], [0.9, 15.72, 33.13], [5.09, 13.84, 33.44], [3.73, 13.56, 31.5], [2.49, 15.62, 31.17], [0.35, 3.98, 52.82], [4.87, 2.01, 53.5], [3.64, 2.01, 51.36], [2.19, 3.98, 51.25], [0.75, 3.98, 49.26], [5.02, 2.02, 49.29], [3.62, 2.02, 47.28], [2.18, 3.98, 47.28], [0.76, 3.98, 45.29], [5.05, 2.02, 45.29], [3.62, 2.02, 43.29], [2.18, 3.98, 43.29], [0.76, 3.98, 41.3], [5.05, 2.02, 41.3], [3.62, 2.02, 39.3], [2.18, 3.98, 39.3], [0.76, 3.98, 37.31], [5.05, 2.02, 37.31], [3.72, 2.01, 35.28], [2.22, 3.95, 35.28], [0.92, 4.02, 33.18], [5.26, 2.02, 33.33], [3.66, 2.07, 31.57], [2.3, 4.07, 31.11]], "relaxed_positions_A": [[0.0, 4.29, 6.98], [1.43, 2.69, 7.94], [0.0, 0.96, 8.62], [1.43, 3.56, 10.01], [0.0, 0.0, 10.8], [1.43, 1.67, 11.61], [0.0, 4.31, 12.93], [1.43, 2.62, 13.75], [0.0, 0.94, 14.57], [1.43, 3.56, 15.91], [0.0, 0.0, 16.73], [1.43, 1.69, 17.55], [0.0, 4.31, 18.89], [1.43, 2.62, 19.7], [0.0, 0.94, 20.52], [1.43, 3.56, 21.86], [0.0, 0.0, 22.68], [1.43, 1.69, 23.5], [5.73, 4.29, 24.81], [1.43, 2.62, 25.62], [5.72, 0.93, 26.4], [1.41, 3.54, 27.75], [5.7, 0.04, 28.48], [1.28, 1.75, 29.43], [0.0, 9.53, 6.98], [1.43, 7.93, 7.94], [0.0, 6.2, 8.62], [1.43, 8.8, 10.01], [0.0, 5.25, 10.8], [1.43, 6.91, 11.61], [0.0, 9.55, 12.93], [1.43, 7.86, 13.75], [0.0, 6.18, 14.57], [1.43, 8.8, 15.91], [0.0, 5.24, 16.73], [1.43, 6.93, 17.55], [0.0, 9.55, 18.89], [1.43, 7.86, 19.7], [0.0, 6.18, 20.52], [1.43, 8.8, 21.86], [0.0, 5.24, 22.68], [1.43, 6.93, 23.5], [5.72, 9.52, 24.85], [1.45, 7.87, 25.68], [0.02, 6.17, 26.44], [1.48, 8.93, 27.84], [0.05, 5.26, 28.52], [1.46, 6.94, 29.3], [0.0, 14.77, 6.98], [1.43, 13.17, 7.94], [0.0, 11.44, 8.62], [1.43, 14.04, 10.01], [0.0, 10.49, 10.8], [1.43, 12.15, 11.61], [0.0, 14.79, 12.93], [1.43, 13.1, 13.75], [0.0, 11.42, 14.57], [1.43, 14.04, 15.91], [0.0, 10.48, 16.73], [1.43, 12.17, 17.55], [0.0, 14.79, 18.89], [1.43, 13.1, 19.7], [0.0, 11.42, 20.52], [1.43, 14.04, 21.86], [0.0, 10.48, 22.68], [1.43, 12.17, 23.5], [0.01, 14.76, 24.82], [1.44, 13.08, 25.69], [5.72, 11.42, 26.47], [1.43, 14.08, 27.85], [5.62, 10.54, 28.57], [1.46, 12.04, 29.37], [2.87, 4.29, 6.98], [4.29, 2.69, 7.94], [2.87, 0.96, 8.62], [4.3, 3.56, 10.01], [2.87, 0.0, 10.8], [4.3, 1.67, 11.61], [2.86, 4.31, 12.93], [4.3, 2.62, 13.75], [2.86, 0.94, 14.57], [4.3, 3.56, 15.91], [2.86, 0.0, 16.73], [4.3, 1.69, 17.55], [2.86, 4.31, 18.89], [4.3, 2.62, 19.7], [2.86, 0.94, 20.52], [4.3, 3.56, 21.86], [2.86, 0.0, 22.68], [4.3, 1.69, 23.5], [2.86, 4.3, 24.82], [4.29, 2.62, 25.64], [2.84, 0.95, 26.45], [4.29, 3.6, 27.76], [2.75, 0.12, 28.6], [4.31, 1.7, 29.3], [2.87, 9.53, 6.98], [4.29, 7.93, 7.94], [2.87, 6.2, 8.62], [4.3, 8.8, 10.01], [2.87, 5.25, 10.8], [4.3, 6.91, 11.61], [2.86, 9.55, 12.93], [4.3, 7.86, 13.75], [2.86, 6.18, 14.57], [4.3, 8.8, 15.91], [2.86, 5.24, 16.73], [4.3, 6.93, 17.55], [2.86, 9.55, 18.89], [4.3, 7.86, 19.7], [2.86, 6.18, 20.52], [4.3, 8.8, 21.86], [2.86, 5.24, 22.68], [4.3, 6.93, 23.5], [2.88, 9.53, 24.84], [4.3, 7.83, 25.68], [2.86, 6.16, 26.46], [4.32, 8.78, 27.85], [2.82, 5.22, 28.58], [4.37, 6.78, 29.47], [2.87, 14.77, 6.98], [4.29, 13.17, 7.94], [2.87, 11.44, 8.62], [4.3, 14.04, 10.01], [2.87, 10.49, 10.8], [4.3, 12.15, 11.61], [2.86, 14.79, 12.93], [4.3, 13.1, 13.75], [2.86, 11.42, 14.57], [4.3, 14.04, 15.91], [2.86, 10.48, 16.73], [4.3, 12.17, 17.55], [2.86, 14.79, 18.89], [4.3, 13.1, 19.7], [2.86, 11.42, 20.52], [4.3, 14.04, 21.86], [2.86, 10.48, 22.68], [4.3, 12.17, 23.5], [2.85, 14.78, 24.83], [4.28, 13.12, 25.65], [2.9, 11.41, 26.47], [4.25, 14.12, 27.77], [3.09, 10.53, 28.61], [4.36, 12.32, 29.41], [0.35, 7.88, 52.87], [4.87, 5.92, 53.55], [3.64, 5.92, 51.41], [2.19, 7.89, 51.31], [0.75, 7.89, 49.31], [5.02, 5.92, 49.35], [3.62, 5.92, 47.34], [2.18, 7.89, 47.34], [0.76, 7.89, 45.34], [5.05, 5.93, 45.34], [3.62, 5.92, 43.35], [2.18, 7.89, 43.35], [0.76, 7.89, 41.35], [5.05, 5.93, 41.35], [3.62, 5.92, 39.36], [2.18, 7.89, 39.36], [0.76, 7.89, 37.36], [5.05, 5.93, 37.36], [3.58, 5.9, 35.42], [2.16, 7.9, 35.37], [0.57, 7.98, 33.5], [5.14, 5.9, 33.55], [3.62, 6.06, 31.75], [2.0, 7.86, 31.55], [0.35, 11.81, 52.87], [4.87, 9.85, 53.55], [3.64, 9.85, 51.41], [2.19, 11.82, 51.31], [0.75, 11.82, 49.31], [5.02, 9.86, 49.35], [3.62, 9.86, 47.34], [2.18, 11.82, 47.34], [0.76, 11.82, 45.34], [5.05, 9.86, 45.34], [3.62, 9.86, 43.35], [2.18, 11.82, 43.35], [0.76, 11.82, 41.35], [5.05, 9.86, 41.35], [3.62, 9.86, 39.36], [2.18, 11.82, 39.36], [0.76, 11.82, 37.36], [5.05, 9.86, 37.36], [3.6, 9.84, 35.36], [2.17, 11.8, 35.4], [0.52, 11.74, 33.59], [4.78, 9.84, 33.22], [3.33, 9.88, 30.99], [2.02, 11.84, 31.74], [0.35, 0.02, 52.87], [4.87, 13.78, 53.55], [3.64, 13.78, 51.41], [2.19, 0.02, 51.31], [0.75, 0.03, 49.31], [5.02, 13.79, 49.35], [3.62, 13.79, 47.34], [2.18, 0.03, 47.34], [0.76, 0.03, 45.34], [5.05, 13.79, 45.34], [3.62, 13.79, 43.35], [2.18, 0.03, 43.35], [0.76, 0.03, 41.35], [5.05, 13.79, 41.35], [3.62, 13.79, 39.36], [2.18, 0.03, 39.36], [0.76, 0.03, 37.36], [5.05, 13.79, 37.36], [3.57, 13.82, 35.41], [2.18, 0.07, 35.32], [0.9, 15.68, 33.2], [5.08, 13.81, 33.51], [3.72, 13.55, 31.56], [2.43, 15.59, 31.23], [0.35, 3.95, 52.87], [4.87, 1.99, 53.55], [3.64, 1.99, 51.41], [2.19, 3.96, 51.31], [0.75, 3.96, 49.31], [5.02, 1.99, 49.35], [3.62, 1.99, 47.34], [2.18, 3.96, 47.34], [0.76, 3.96, 45.34], [5.05, 1.99, 45.34], [3.62, 1.99, 43.35], [2.18, 3.96, 43.35], [0.76, 3.96, 41.35], [5.05, 1.99, 41.35], [3.62, 1.99, 39.36], [2.18, 3.96, 39.36], [0.76, 3.96, 37.36], [5.05, 1.99, 37.36], [3.72, 1.98, 35.32], [2.21, 3.92, 35.34], [0.92, 3.99, 33.24], [5.24, 1.99, 33.36], [3.62, 2.04, 31.6], [2.32, 4.1, 31.18]], "largest_force_eV_per_A": 0.032}, "notes_on_the_results": {"warnings": ["The joined cell has next to no gap in r²SCAN, so the offsets depend on how the states there are filled."]}, "run_times": ["structure search with the learned potential PET-MAD and D3 (240 atoms): 349 s on 16 vCPUs (Intel Xeon).", "r²SCAN+rVV10 potentials and edges of a bulk crystal in our DFT code, 2 runs (2 to 6 atoms): 9 to 11 s each on 16 vCPUs (AMD EPYC, Intel Xeon).", "HSE06 band edges of a bulk crystal in our DFT code, 2 runs (2 to 6 atoms): 8 to 11 s each on 16 vCPUs (AMD EPYC, Intel Xeon).", "r²SCAN+rVV10 relaxation of a slab in our DFT code, 3 runs (96 to 240 atoms): 85 to 2,687 s each on 16 vCPUs (AMD EPYC, Intel Xeon).", "r²SCAN+rVV10 single point of a slab in our DFT code, 3 runs (96 to 240 atoms): 119 to 683 s each on 16 vCPUs (AMD EPYC, Intel Xeon)."]}